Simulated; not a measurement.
{"material": "Pm-3m NiAl(110) on I-42d AgAlTe₂(110)", "family": "metals on semiconductors and insulators", "design": {"substrate": "AgAlTe2", "film": "NiAl", "fit": 1}, "method": "One abrupt interface between two stoichiometric slabs in vacuum, at 0 K, with the film strained to the substrate. Indices are on the axes of each space group's standard setting. Each crystal was relaxed beforehand in r²SCAN+rVV10 in VASP. The learned potential PET-MAD ranked its faces and endings, and with D3 chose the arrangement, and but for magnetic metals and some other magnets set the film's thinning and inner displacements and each slab's far face, which DFT holds as they are. r²SCAN+rVV10 in our DFT code (PAW, 480 eV, dipole correction) relaxed up to 6 Å on each side of the interface, and the same atoms of each slab alone, for up to three pairs of endings. The values are those of the pair with the highest work of separation less the cost of its two cuts, which is the potential's less what the bare slabs gain in DFT. Band edges are those of the unstrained bulk crystals in HSE06, plus any spin–orbit shift from r²SCAN in VASP, lined up by the atoms' potentials in each slab's middle, and followed to the interface along any field there.", "check_against_measurements": {"summary": "The barriers were compared with published measurements on 249 pairs, whatever face was measured and with a pair's two barriers related by its measured gap, and were 0.45 eV off for electrons and 0.53 for holes (root mean square), with the largest misses on wide gaps. Their differences between two substrates under one metal beat predicting none, though for electrons only narrowly without the gaps of over 5 eV, but those between two metals on one substrate didn't: they were 0.44 eV off against 0.38, though 70% of those measured at 0.2 eV or more had the right sign. The works were compared with those of 62 pairs, mostly from liquid drops on ceramics or glass and then raised by 28% (the median by which the solid metals' calculated surface energies exceed their liquids' measured surface tensions), and were 0.76 J/m² too high on average, most of all on nitrides, SiC and diamond, and their differences were worse than predicting none (1.04 against 0.54 J/m²). The dipole is unchecked. Where two metals' barriers were calculated to differ by 0.65 eV or more, the measured difference was typically a third of that, so a ranking of metals is the calculation's, and may not hold in real contacts. The 25 electron barriers that were calculated at 0.6 eV or less, with 1.5 eV or more for holes, were 0.5 eV too low on average. About a fifth of the library was added after this comparison: most of its magnets, ordered alloys and semimetals, every crystal of over 24 atoms, and those with Pr, Nd or a noble gas. Eleven electron barriers with those metals, seven of them Cr's, were then 0.77 eV off, or 0.43 without Cr on BN, which was 2.2 eV too low. Three more were stopped unfinished.", "properties": {"electron barrier": {"bar": "missed, with an error in a change of substrate of 0.63 eV, against a bar of 0.40 and 1.31 for predicting no change", "least_change_taken_as_resolved": "0.65 eV"}, "hole barrier": {"bar": "missed, with an error in a change of substrate of 0.80 eV, against a bar of 0.40 and 1.71 for predicting no change", "least_change_taken_as_resolved": "0.8 eV"}}, "failed": {"a barrier's change between two metals on one substrate": "an error of 0.44 eV, against a bar of 0.40 and 0.38 for predicting no change", "work of separation": "an error in a change of 1.04 J/m², against a bar of 0.45 and 0.54 for predicting no change"}}, "known_limit": "Against measurements of liquid metals on crystals with a gap, this method's works of separation did worse than predicting no change. They are those of ideal, clean faces, and can be many times the measured ones, above all on diamond, SiC and nitrides. Our DFT code often warns that a k-mesh, which is shifted off Γ, lacks the crystal's symmetry. For 107 bulk crystals with that warning, the HSE06 gaps were within 0.1 eV of VASP's. Its effect on the slabs is untested.", "warnings": ["Nothing tests how far the two crystals would react in time, or whether this interface could be grown. Other faces, endings or oxygen contents can give very different values."], "caution": "Some of these results are doubtful; see the notes after them.", "substrate": {"formula": "AgAlTe2", "space_group": "I-42d", "lattice_lengths_A": [6.338, 6.338, 12.03], "face": "(110)", "cells_in_the_ending": 1, "outer_planes_before_relaxing": "AgAlTe₂, AgAlTe₂ at 2.3 Å", "on_the_relaxed_bare_face": "each element's outermost atom lies at a depth of 0.0 Å for Te, 1.2 Å for Al and 1.3 Å for Ag", "hse06_gap_eV": 1.96, "r2scan_rvv10_gap_without_spin_orbit_coupling_eV": 1.71, "spin_orbit_coupling_included": true, "bare_ionisation_energy_eV": 5.51, "bare_electron_affinity_eV": 3.55}, "film": {"formula": "NiAl", "space_group": "Pm-3m", "lattice_lengths_A": [2.857, 2.857, 2.857], "face": "(110)", "cells_in_the_ending": 1, "outer_planes_before_relaxing": "NiAl, NiAl at 2.0 Å", "on_the_relaxed_bare_face": "each element's outermost atom lies at a depth of 0.0 Å for Al and 0.2 Å for Ni", "note": "The lattice lengths are the unstrained crystal's, and the bare levels the strained film's.", "bare_work_function_eV": 4.88}, "fit": "9 cells of NiAl(110) on 2 of AgAlTe₂(110), with [2-21] along [1-10], in 107.8 Å² and 180 atoms; the film is strained by +4.6% and −0.8% in the plane and −0.1% along its normal", "values": {"electron_barrier_eV": 0.85, "hole_barrier_eV": 1.11, "work_of_separation_J_per_m2": 1.21, "shortest_distance_across_A": 2.3, "interface_dipole_eV": 0.48}, "standard_errors": {}, "definitions": {"electron_barrier_eV": "The substrate's conduction edge less the Fermi level.", "hole_barrier_eV": "The Fermi level less the substrate's valence edge.", "work_of_separation_J_per_m2": "The energy to part the interface into two relaxed slabs, with the film still strained.", "shortest_distance_across_A": "The shortest distance between an atom of the substrate and one of the film.", "interface_dipole_eV": "How far joining raises the film's levels against the substrate's, from where a common vacuum level puts them."}, "search": ["the learned potential PET-MAD, with D3's dispersion, relaxed 32 placings, and has a work of separation of 1.19 J/m² for this one", "AgAlTe₂ ends, before relaxing and in one cell of its face, in AgAlTe₂, AgAlTe₂ at 2.3 Å", "NiAl ends, before relaxing and in one cell of its face, in NiAl, NiAl at 2.0 Å"], "other_endings": [], "bonding": "shortest distance across 2.30 Å (Ni–Al, the film's atom first); contacts within 1.17 times their covalent radii and 0.7 Å of both atoms' shortest: Ni–Al 2.8 per nm² at 2.30–2.45 Å, Ni–Ag 3.7 per nm² at 2.56–2.99 Å, Al–Ag 3.7 per nm² at 2.57–3.05 Å, Ni–Te 6.5 per nm² at 2.57–2.86 Å, Al–Al 1.9 per nm² at 2.71–2.76 Å, Al–Te 2.8 per nm² at 2.71–2.76 Å", "structure": {"cell_A": [[5.355, 7.187, 0.0], [-9.647, 7.187, 0.0], [0.0, 0.0, 44.8]], "symbols": "Te Ag Al Te Te Ag Al Te Te Ag Al Te Te Ag Al Te Te Ag Al Te Te Ag Al Te Te Ag Al Te Te Ag Al Te Te Ag Al Te Te Ag Al Te Te Ag Al Te Te Ag Al Te Te Ag Al Te Te Ag Al Te Te Ag Al Te Te Ag Al Te Te Ag Al Te Te Ag Al Te Ni Al Ni Al Ni Al Ni Al Ni Al Ni Al Ni Al Ni Al Ni Al Ni Al Ni Al Ni Al Ni Al Ni Al Ni Al Ni Al Ni Al Ni Al Ni Al Ni Al Ni Al Ni Al Ni Al Ni Al Ni Al Ni Al Ni Al Ni Al Ni Al Ni Al Ni Al Ni Al Ni Al Ni Al Ni Al Ni Al Ni Al Ni Al Ni Al Ni Al Ni Al Ni Al Ni Al Ni Al Ni Al Ni Al Ni Al Ni Al Ni Al Ni Al Ni Al Ni Al Ni Al Ni Al", "substrate_atoms": 72, "positions_from_the_learned_potential_A": [[0.2, 2.84, 7.01], [-0.34, 0.5, 8.27], [2.14, 3.8, 8.27], [2.62, 6.29, 7.65], [-5.67, 9.89, 9.74], [-0.66, 3.46, 9.55], [-5.91, 7.27, 9.83], [-0.85, 6.29, 9.98], [2.86, 6.36, 11.97], [-6.97, 10.78, 12.06], [0.0, 0.0, 12.06], [0.08, 2.62, 12.15], [-0.99, 6.22, 14.21], [-5.9, 7.19, 14.3], [-1.07, 3.59, 14.3], [-5.71, 9.96, 14.39], [0.19, 2.77, 16.45], [0.0, 0.0, 16.54], [-6.97, 10.78, 16.54], [2.76, 6.22, 16.63], [-5.82, 9.81, 18.69], [-1.07, 3.59, 18.78], [-5.9, 7.19, 18.78], [-0.89, 6.36, 18.87], [2.9, 6.36, 20.93], [-6.93, 10.77, 21.06], [0.01, 0.03, 20.99], [0.1, 2.63, 21.16], [-0.99, 6.12, 23.05], [-5.83, 7.5, 23.25], [-1.09, 3.49, 23.33], [-5.75, 10.26, 23.57], [-0.17, 2.12, 25.47], [-3.84, 13.59, 25.61], [-5.71, 11.76, 25.8], [1.51, 5.92, 25.62], [-1.94, 10.03, 7.01], [-2.49, 7.69, 8.27], [-0.0, 10.99, 8.27], [-4.88, 6.29, 7.65], [-3.52, 2.7, 9.74], [-2.8, 10.65, 9.55], [1.59, 7.27, 9.83], [-8.35, 6.29, 9.98], [-4.64, 6.36, 11.97], [0.53, 10.78, 12.06], [-2.15, 7.19, 12.06], [-2.07, 9.81, 12.15], [-3.14, 13.4, 14.21], [1.6, 7.19, 14.3], [-3.22, 10.78, 14.3], [-3.56, 2.77, 14.39], [-1.96, 9.96, 16.45], [-2.15, 7.19, 16.54], [0.53, 10.78, 16.54], [-4.74, 6.22, 16.63], [1.68, 9.81, 18.69], [-3.22, 10.78, 18.78], [1.6, 7.19, 18.78], [-8.39, 6.36, 18.87], [-4.68, 6.4, 20.96], [0.48, 10.82, 20.97], [-2.19, 7.15, 20.97], [-2.08, 9.76, 21.08], [-8.3, 6.21, 23.04], [1.54, 7.35, 23.12], [-3.24, 10.8, 23.16], [-3.62, 2.87, 23.32], [-1.83, 9.86, 25.19], [-1.7, 6.63, 25.65], [0.68, 10.67, 25.66], [-4.59, 6.46, 25.56], [3.21, 7.14, 37.68], [-5.72, 11.93, 37.79], [2.55, 5.14, 35.71], [4.58, 6.74, 35.77], [3.2, 7.14, 33.75], [-5.73, 11.93, 33.74], [2.54, 5.14, 31.74], [4.56, 6.74, 31.74], [3.19, 7.14, 29.69], [-5.71, 11.92, 29.74], [2.59, 5.04, 27.78], [4.56, 6.76, 27.8], [-3.7, 13.53, 37.68], [-2.99, 11.13, 37.79], [-4.36, 11.53, 35.71], [-7.69, 5.94, 35.77], [-3.7, 13.52, 33.75], [-2.99, 11.13, 33.74], [-4.36, 11.52, 31.74], [-7.69, 5.94, 31.75], [-3.71, 13.51, 29.78], [-3.01, 11.12, 29.72], [-4.36, 11.58, 27.71], [-7.68, 5.94, 27.75], [1.9, 3.15, 37.68], [-7.03, 7.94, 37.79], [-8.4, 8.34, 35.71], [-6.38, 9.93, 35.77], [1.9, 3.14, 33.75], [-7.03, 7.93, 33.74], [-8.41, 8.33, 31.72], [-6.4, 9.93, 31.74], [1.91, 3.16, 29.7], [-7.04, 7.93, 29.71], [-8.35, 8.31, 27.72], [-6.34, 9.87, 27.74], [-6.32, 5.54, 37.68], [-0.25, 10.33, 37.79], [-1.62, 10.73, 35.71], [-4.95, 5.14, 35.77], [-6.32, 5.54, 33.75], [-0.25, 10.33, 33.74], [-1.62, 10.73, 31.74], [-4.96, 5.14, 31.74], [-6.36, 5.52, 29.75], [-0.29, 10.31, 29.75], [-1.66, 10.7, 27.72], [-4.99, 5.08, 27.85], [-5.01, 9.54, 37.68], [-4.29, 7.14, 37.79], [-5.66, 7.54, 35.71], [-3.64, 9.13, 35.77], [-5.01, 9.53, 33.75], [-4.3, 7.14, 33.74], [-5.68, 7.54, 31.75], [-3.63, 9.13, 31.74], [-5.03, 9.5, 29.78], [-4.33, 7.12, 29.76], [-5.65, 7.52, 27.73], [-3.68, 9.18, 27.72], [-3.58, 4.75, 37.68], [-2.86, 2.35, 37.79], [1.12, 9.93, 35.71], [-2.21, 4.34, 35.77], [-3.58, 4.74, 33.75], [-2.86, 2.34, 33.74], [1.12, 9.93, 31.74], [-2.19, 4.34, 31.73], [-3.57, 4.74, 29.75], [-2.83, 2.37, 29.75], [1.14, 9.98, 27.81], [-2.22, 4.38, 27.72], [-2.27, 8.74, 37.68], [-1.55, 6.34, 37.79], [-2.92, 6.74, 35.71], [-0.9, 8.34, 35.77], [-2.27, 8.73, 33.75], [-1.56, 6.34, 33.74], [-2.92, 6.73, 31.73], [-0.9, 8.33, 31.72], [-2.3, 8.72, 29.69], [-1.55, 6.34, 29.71], [-3.01, 6.77, 27.82], [-0.88, 8.32, 27.73], [-0.84, 3.95, 37.68], [-0.12, 1.55, 37.79], [-1.49, 1.95, 35.71], [0.53, 3.54, 35.77], [-0.84, 3.94, 33.75], [-0.13, 1.55, 33.74], [-1.48, 1.94, 31.74], [0.53, 3.54, 31.72], [-0.81, 3.96, 29.68], [-0.11, 1.56, 29.7], [-1.51, 1.99, 27.75], [0.56, 3.56, 27.68], [0.47, 7.94, 37.68], [1.18, 5.54, 37.79], [-0.19, 5.94, 35.71], [1.84, 7.54, 35.77], [0.47, 7.93, 33.75], [1.18, 5.54, 33.74], [-0.18, 5.94, 31.73], [1.84, 7.54, 31.73], [0.5, 7.95, 29.69], [1.19, 5.56, 29.72], [-0.18, 5.93, 27.73], [1.87, 7.66, 27.65]], "relaxed_positions_A": [[0.2, 2.84, 7.01], [-0.34, 0.5, 8.27], [2.14, 3.8, 8.27], [2.62, 6.29, 7.65], [-5.67, 9.89, 9.74], [-0.66, 3.46, 9.55], [-5.91, 7.27, 9.83], [-0.85, 6.29, 9.98], [2.86, 6.36, 11.97], [-6.97, 10.78, 12.06], [0.0, 0.0, 12.06], [0.08, 2.62, 12.15], [-0.99, 6.22, 14.21], [-5.9, 7.19, 14.3], [-1.07, 3.59, 14.3], [-5.71, 9.96, 14.39], [0.19, 2.77, 16.45], [0.0, 0.0, 16.54], [-6.97, 10.78, 16.54], [2.76, 6.22, 16.63], [-5.82, 9.81, 18.69], [-1.07, 3.59, 18.78], [-5.9, 7.19, 18.78], [-0.89, 6.36, 18.87], [2.89, 6.36, 20.93], [-6.95, 10.77, 21.05], [0.02, 0.02, 21.02], [0.09, 2.62, 21.15], [-0.98, 6.11, 23.04], [-5.8, 7.55, 23.26], [-1.11, 3.47, 23.36], [-5.79, 10.28, 23.57], [-0.15, 2.1, 25.47], [-3.8, 13.59, 25.62], [-5.73, 11.76, 25.82], [1.52, 5.95, 25.62], [-1.94, 10.03, 7.01], [-2.49, 7.69, 8.27], [-0.0, 10.99, 8.27], [-4.88, 6.29, 7.65], [-3.52, 2.7, 9.74], [-2.8, 10.65, 9.55], [1.59, 7.27, 9.83], [-8.35, 6.29, 9.98], [-4.64, 6.36, 11.97], [0.53, 10.78, 12.06], [-2.15, 7.19, 12.06], [-2.07, 9.81, 12.15], [-3.14, 13.4, 14.21], [1.6, 7.19, 14.3], [-3.22, 10.78, 14.3], [-3.56, 2.77, 14.39], [-1.96, 9.96, 16.45], [-2.15, 7.19, 16.54], [0.53, 10.78, 16.54], [-4.74, 6.22, 16.63], [1.68, 9.81, 18.69], [-3.22, 10.78, 18.78], [1.6, 7.19, 18.78], [-8.39, 6.36, 18.87], [-4.7, 6.4, 20.97], [0.47, 10.82, 20.97], [-2.2, 7.14, 20.99], [-2.09, 9.75, 21.07], [-8.26, 6.19, 23.03], [1.52, 7.41, 23.08], [-3.26, 10.78, 23.17], [-3.64, 2.91, 23.35], [-1.84, 9.79, 25.16], [-1.66, 6.58, 25.67], [0.62, 10.7, 25.7], [-4.58, 6.49, 25.59], [3.21, 7.14, 37.71], [-5.72, 11.93, 37.82], [2.55, 5.14, 35.73], [4.58, 6.74, 35.79], [3.2, 7.14, 33.77], [-5.73, 11.93, 33.76], [2.54, 5.12, 31.77], [4.56, 6.73, 31.75], [3.19, 7.14, 29.71], [-5.71, 11.91, 29.75], [2.56, 5.06, 27.8], [4.58, 6.78, 27.82], [-3.7, 13.53, 37.71], [-2.99, 11.13, 37.82], [-4.36, 11.53, 35.73], [-7.69, 5.94, 35.79], [-3.7, 13.52, 33.77], [-2.99, 11.13, 33.76], [-4.36, 11.52, 31.78], [-7.7, 5.94, 31.77], [-3.71, 13.51, 29.78], [-3.0, 11.12, 29.72], [-4.35, 11.63, 27.71], [-7.68, 5.95, 27.77], [1.9, 3.15, 37.71], [-7.03, 7.94, 37.82], [-8.4, 8.34, 35.73], [-6.38, 9.93, 35.79], [1.9, 3.14, 33.77], [-7.03, 7.93, 33.76], [-8.41, 8.33, 31.75], [-6.39, 9.93, 31.75], [1.92, 3.15, 29.7], [-7.04, 7.93, 29.73], [-8.35, 8.33, 27.75], [-6.34, 9.88, 27.74], [-6.32, 5.54, 37.71], [-0.25, 10.33, 37.82], [-1.62, 10.73, 35.73], [-4.95, 5.14, 35.79], [-6.32, 5.54, 33.77], [-0.25, 10.33, 33.76], [-1.62, 10.74, 31.75], [-4.95, 5.14, 31.76], [-6.36, 5.54, 29.78], [-0.29, 10.31, 29.75], [-1.64, 10.67, 27.7], [-5.01, 5.09, 27.88], [-5.01, 9.54, 37.71], [-4.29, 7.14, 37.82], [-5.66, 7.54, 35.73], [-3.64, 9.13, 35.79], [-5.01, 9.53, 33.77], [-4.3, 7.14, 33.76], [-5.68, 7.54, 31.79], [-3.63, 9.13, 31.75], [-5.03, 9.48, 29.78], [-4.33, 7.12, 29.79], [-5.63, 7.53, 27.74], [-3.69, 9.21, 27.72], [-3.58, 4.75, 37.71], [-2.86, 2.35, 37.82], [1.12, 9.93, 35.73], [-2.21, 4.34, 35.79], [-3.58, 4.74, 33.77], [-2.86, 2.34, 33.76], [1.12, 9.92, 31.76], [-2.2, 4.33, 31.75], [-3.57, 4.75, 29.75], [-2.82, 2.36, 29.75], [1.13, 9.99, 27.83], [-2.22, 4.39, 27.72], [-2.27, 8.74, 37.71], [-1.56, 6.34, 37.82], [-2.92, 6.74, 35.73], [-0.9, 8.34, 35.79], [-2.27, 8.73, 33.77], [-1.56, 6.34, 33.76], [-2.92, 6.72, 31.76], [-0.9, 8.33, 31.73], [-2.32, 8.73, 29.67], [-1.55, 6.35, 29.73], [-3.03, 6.77, 27.82], [-0.89, 8.3, 27.75], [-0.84, 3.95, 37.71], [-0.12, 1.55, 37.82], [-1.49, 1.95, 35.73], [0.53, 3.54, 35.79], [-0.84, 3.94, 33.77], [-0.13, 1.55, 33.76], [-1.49, 1.93, 31.76], [0.53, 3.53, 31.74], [-0.81, 3.97, 29.68], [-0.11, 1.56, 29.72], [-1.48, 2.01, 27.74], [0.56, 3.56, 27.7], [0.47, 7.94, 37.71], [1.18, 5.54, 37.82], [-0.19, 5.94, 35.73], [1.84, 7.54, 35.79], [0.47, 7.93, 33.77], [1.18, 5.54, 33.76], [-0.19, 5.92, 31.76], [1.83, 7.53, 31.75], [0.52, 7.96, 29.69], [1.19, 5.57, 29.76], [-0.14, 5.92, 27.76], [1.89, 7.69, 27.66]], "largest_force_eV_per_A": 0.02}, "notes_on_the_results": {"warnings": ["The joined cell has rearranged, moving an atom of Al in AgAlTe₂ by 1.6 Å, and another search could end elsewhere."]}, "run_times": ["structure search with the learned potential PET-MAD and D3 (180 atoms): 291 s on 16 vCPUs (AMD EPYC).", "r²SCAN+rVV10 potentials and edges of a bulk crystal in our DFT code (8 atoms): 5 s on 16 vCPUs (AMD EPYC).", "HSE06 band edges of a bulk crystal in our DFT code (8 atoms): 17 s on 16 vCPUs (AMD EPYC).", "r²SCAN+rVV10 relaxation of a slab in our DFT code, 3 runs (72 to 180 atoms): 118 to 805 s each on 16 vCPUs (AMD EPYC, Intel Xeon).", "r²SCAN+rVV10 single point of a slab in our DFT code (180 atoms): 246 s on 60 vCPUs (AMD EPYC).", "r²SCAN+rVV10 single point of a slab in our DFT code, 2 runs (72 to 108 atoms): 137 to 217 s each on 16 vCPUs (AMD EPYC)."]}